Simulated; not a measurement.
{"film": "amorphous In–Ge oxide (In:Ge = 5:1)", "defect": "one H in an oxygen vacancy", "series": "Single H atoms in oxygen vacancies in amorphous In–Ge oxide (In:Ge = 5:1), from site to site", "method": "Plane-wave PAW DFT in our DFT code, at the one k-point (¼, ¼, ¼) and at the film's own fixed lattice. r²SCAN found the structures, with the middle of a smooth cutoff at 330 eV in the searches and then at 540 eV. HSE06, DD-PBE0 and HISS are single points at those structures, at 510 eV. DD-PBE0 has 1/ε∞ = 0.26 of exact exchange, by the film's calculated ε∞, and HISS is a double range-separated hybrid. An even number of electrons was relaxed without spin, and then tested for a lower magnetic state in r²SCAN, but in the hybrids only at saddles with a narrow gap. \"HSE06, relaxed\" is no single point, but has each structure converged again in HSE06. At each charge DFT relaxed starting structures about the site, and for a full shell that stayed there a learned potential proposed more. The lowest form at the site was taken, which needn't be the lowest in the cell. Where hops were searched, it then settled, step by step, into any lower minimum that it reaches with its electrons kept, either over less than 0.2 eV or, if that minimum is no hop away, by a way no higher than its lowest hop. Values are for the settled form unless they say otherwise. Only forms with the H on metal were searched, and a hydroxyl beside trapped electrons may lie lower, as one did by 1.1 eV in r²SCAN in a cell of amorphous SnO₂. Further electrons count as the defect's if a metal within 4.2 Å of the H has a good share of them, so their trap may be a new bond beside it. Some starts at −1 moved metals, an O or the H by 1 to 3 Å to make room for one, and how fast such a form arises is unknown. The learned potential followed up only the first round of those starts, and only where that gave a new or lower form. A hop moves an O or H by over 1.5 Å to another site, or changes what an H is bonded to. It keeps any trapped electrons at every minimum and saddle on its way, and in r²SCAN has a barrier back of at least 0.15 eV. Its barrier is r²SCAN's highest saddle over the start, with no zero-point energy or correction for images. Where it has several, those within 0.1 eV of that one were tested too, and some lower ones, as where its prefactor is large. Its rate adds the waiting time over any of them that lengthens the wait by a quarter or more in some method. An untested one may still be the slowest. A rate is along that one way, and counts no time in any minimum but the start. A hop's end may fall further. A single hop may be undone, so these aren't the activation energies of diffusion. Climbing-image nudged elastic bands (NEBs) ran towards the likeliest neighbouring minima. A saddle was sought at each hump, and any that converged was relaxed down both sides, until saddles, or NEBs with no hump, joined the two ends, or a few rounds had run. The lowest hops found are given, with each sort of end in turn. Rates are from harmonic transition-state theory with quantum modes and no thermal expansion, times Skodje and Truhlar's tunnelling factor for a parabolic barrier. A prefactor is one saddle's rate divided by exp(−barrier/kT), so it includes the zero-point energy, which the barrier leaves out. Every method's rate has r²SCAN's prefactor, in which any other mode within 15 cm⁻¹ of zero counts as 15. The modes are the whole cell's, at the lower cutoff. Structures and charges are r²SCAN's. A metal counts as bonded to O and to H within 2.65 and 2.45 Å for In and 2.35 and 2.1 Å for Ge. A bond to O is broken or made if it passes that by 0.15 Å on both sides. Coordinates are in Å from the O, the vacant site, the H or the middle of two H.", "film's_making": "The film is modelled by 6 cubic and periodic cells of 155 atoms, with no surface and no hydrogen of their own. They're fully oxidised (In at +3, Ge at +4), so no cation dopes them, and they have no carriers. A learned potential cooled each from a melt, at 30 K/ps from 1,900 to 700 K, at no pressure. Its cations began mixed at random, and cells so small can't show whether they would separate. 1 more of this film's cells was dropped for beginning to crystallise. r²SCAN relaxed the cells to zero pressure, though a cube keeps a shear stress, mostly of 1 to 2 GPa, and aged them: it put a vacancy (neutral, and +2) or a proton at each O, or a hydride beside each metal atom, relaxed, undid that and relaxed again, and kept forms that were over 0.04 eV lower with no O–O or metal–metal bond. A wider search can still find lower ones. A sputtered or ALD film isn't made so, and its structure may differ.", "known_errors": "A random sample of defects was repeated, across some tens of amorphous oxides of In or Sn with various other cations. At the same structures, 55 r²SCAN barriers differed in VASP by 0.04 eV (root mean square; 5% of their mean). Against the RPA at the same structures, 227 barriers differed by 14% of their mean in r²SCAN, 8% in HSE06, 7% in DD-PBE0 and 18% in HISS (root mean squares). On average r²SCAN's were 7% lower, and HISS's 7% higher. The following tests are of the same methods in amorphous In–Ga–Zn oxides, and not in this film. At 34 sites r²SCAN's search was repeated with twice the effort and another seed. Of their 50 lowest barriers, 37 stayed within 0.05 eV. The rest moved by a median of 24%, and three several-fold, mostly as the defect began in another form. At the full cutoff and with opposite finite differences, 12 hops' r²SCAN prefactors moved by 0.08 of a decade (root mean square; 20%), but the harmonic approximation itself wasn't tested. Converged again in cells eight times as large, in r²SCAN at the lower cutoff, 61 barriers moved by 0.10 eV (root mean square; 12% of their mean), and most where the defect rearranges the film widely. Nine more had saddles whose filled level lay over r²SCAN's conduction edge or within 0.3 eV of it, and at least four of those ionised. Even with their electrons kept at the defect, the nine fell by 25% on average (17% in HSE06 at those structures), and two by over 75%.", "lab_check": "Nothing that this method gives for defects in this film has been checked against measurements. Against six measured amorphous oxides with Sn or Mg, HSE06's gaps were on average 31% too narrow, and HISS's and DD-PBE0's 12 and 15% off (root mean squares). What follows is of the same method in oxides of In, Ga and Zn alone. We found no measured barrier or rate that is known to be this defect's, so these values are unchecked. Models of films' anneals and transistors' drift that were built on like calculations have missed their tests against measurements.", "cell": {"atoms": "In50 Ge10 O95", "side_Å": 12.81, "film's_density_g/cm³": 6.45}, "site": "cell 3, site 142 (In3), an O that was chosen at random, apart from its cell's others", "charges": [{"charge": "+1", "start": {"vacant_O_site_in_the_perfect_film": {"its_metals_(and_how_many_O_each_has)": "In at 2.05 Å (5 O), In at 2.10 Å (6 O), In at 2.14 Å (5 O)", "Bader_charge_e": -1.27, "electron's_potential_energy_over_the_mean_at_O_eV": 0.53}, "hydrogen_is": "H on metal", "hydrogen": [{"nearest_O_Å": 2.87, "its_metals": "In at 1.88 Å (4 O), In at 2.06 Å (5 O)", "Bader_charge_e": -0.46}]}, "search": "36 relaxations at neighbouring places, 20 NEBs and 23 saddles", "ionising": "It can give electrons to the conduction band, as it becomes a hydroxyl. In r²SCAN the lowest such way found has its top 1.98 eV over the start. That is only an upper bound, and has no rate, since the band lies well over its true edge at this k-point.", "hops": [{"hop": "from H on metal to a hydroxyl", "saddles_on_the_way": 1, "H_moves_Å": [2.47], "film's_change": {"furthest_move": "O by 1.38 Å", "move_over_0.5_Å": "5 O and 1 In", "bonds_broken": "2 In–O and 1 Ge–O", "bonds_made": "3 In–O"}, "saddle": {"its_unstable_mode_moves_most": "H", "hydrogen": [{"nearest_O_Å": 1.506, "its_metals": "In at 1.84 Å (4 O), In at 2.39 Å (5 O)", "Bader_charge_e": -0.09}], "atoms_within_3.5_Å_of_the_moving_H_xyz": "H 0.00 0.00 0.00; O -1.09 -0.90 -0.51; In 0.98 1.53 -0.29; In 0.41 -2.22 -0.78; O -0.51 2.15 -1.81; In 2.50 -0.97 1.44; In -2.91 -0.63 -1.23; O 3.03 0.99 0.91; O 1.05 -1.06 3.01; O 1.13 2.85 1.37; O 2.57 -2.18 -0.26; O 0.35 -3.16 1.18", "imaginary_wavenumber_cm⁻¹": 934}, "end": {"hydrogen_is": "a hydroxyl", "hydrogen": [{"nearest_O_Å": 1.002, "next_O_Å": 1.63, "between_those_O_Å": 2.62, "nearest_O's_metals": "In at 2.04 Å (5 O), In at 2.11 Å (5 O)", "Bader_charge_e": 0.63}], "trapped_electrons": {"of_the_highest_filled_level": "In with 4 O has 23% (and gains 0.65 e), In with 4 O has 8% (and gains 0.25 e), In with 5 O has 7% (and gains 0.19 e)", "closest_of_those_metals": "In–In at 3.02 Å, against 3.12 in the perfect film"}}, "end_over_the_start_eV": {"r²SCAN": -0.56, "HSE06": -0.69, "DD-PBE0": -0.66, "HISS": -0.56, "HSE06, relaxed": -0.68}, "barrier_eV": {"r²SCAN": 1.2, "HSE06": 1.17, "DD-PBE0": 1.19, "HISS": 1.34, "HSE06, relaxed": 1.13}, "barrier's_range_across_methods": {"eV": 0.21, "percent_of_their_mean": 17}, "repeats": [{"method": "Exact exchange with RPA correlation in our DFT code, on r²SCAN's orbitals, with a screening cutoff of 200 eV and at the same k-point and structures. The program warns of so coarse a mesh, but in one InGaZnO₄ cell a 2×2×2 one moved a level and two barriers by under 0.01 eV (about 1% of a barrier).", "barrier_eV": 1.27}], "zero-point_change_eV": -0.06, "rates": {"100 °C": {"prefactor_THz": 450.0, "log10_of_the_rate_per_second": {"r²SCAN": -1.6, "HSE06": -1.1, "DD-PBE0": -1.4, "HISS": -3.5, "HSE06, relaxed": -0.6}, "range_in_decades": 2.8, "H's_rate_over_D's": 2.3}, "250 °C": {"prefactor_THz": 270.0, "log10_of_the_rate_per_second": {"r²SCAN": 2.8, "HSE06": 3.2, "DD-PBE0": 2.9, "HISS": 1.5, "HSE06, relaxed": 3.5}, "range_in_decades": 2.0, "H's_rate_over_D's": 1.7}, "400 °C": {"prefactor_THz": 220.0, "log10_of_the_rate_per_second": {"r²SCAN": 5.3, "HSE06": 5.6, "DD-PBE0": 5.4, "HISS": 4.3, "HSE06, relaxed": 5.9}, "range_in_decades": 1.6, "H's_rate_over_D's": 1.6}}}, {"hop": "from H on metal to a hydroxyl", "saddles_on_the_way": 1, "H_moves_Å": [2.89], "film's_change": {"furthest_move": "In by 0.48 Å", "bonds_broken": "1 In–O"}, "saddle": {"its_unstable_mode_moves_most": "H", "hydrogen": [{"nearest_O_Å": 1.539, "its_metals": "In at 2.06 Å (4 O), In at 2.07 Å (5 O)", "Bader_charge_e": -0.06}], "atoms_within_3.5_Å_of_the_moving_H_xyz": "H 0.00 0.00 0.00; O 0.22 -1.21 -0.92; In 0.10 1.78 1.03; In -0.62 -1.70 1.01; O -0.02 1.19 -2.42; O 1.67 -1.77 1.38; O -1.48 2.57 -0.26; O 1.49 2.56 -0.39; In 2.61 -1.39 -0.72; O -2.67 -1.68 0.68; In 2.03 1.47 -2.18; O 3.30 0.60 -0.71; O 2.07 1.36 2.37; In -0.21 -0.59 -3.42", "imaginary_wavenumber_cm⁻¹": 1292}, "end": {"hydrogen_is": "a hydroxyl", "hydrogen": [{"nearest_O_Å": 0.99, "next_O_Å": 1.7, "between_those_O_Å": 2.66, "nearest_O's_metals": "In at 2.16 Å (5 O), In at 2.21 Å (6 O), In at 2.50 Å (6 O)", "Bader_charge_e": 0.61}], "trapped_electrons": {"of_the_highest_filled_level": "In with 4 O has 25% (and gains 0.67 e), In with 5 O has 14% (and gains 0.39 e)", "closest_of_those_metals": "In–In at 3.21 Å, against 3.86 in the perfect film"}}, "end_over_the_start_eV": {"r²SCAN": -0.7, "HSE06": -0.8, "DD-PBE0": -0.79, "HISS": -0.68, "HSE06, relaxed": -0.81}, "barrier_eV": {"r²SCAN": 1.38, "HSE06": 1.45, "DD-PBE0": 1.47, "HISS": 1.69, "HSE06, relaxed": 1.44}, "barrier's_range_across_methods": {"eV": 0.32, "percent_of_their_mean": 21}, "zero-point_change_eV": -0.07, "rates": {"100 °C": {"prefactor_THz": 340.0, "log10_of_the_rate_per_second": {"r²SCAN": -4.1, "HSE06": -5.0, "DD-PBE0": -5.3, "HISS": -8.3, "HSE06, relaxed": -4.9}, "range_in_decades": 4.3, "H's_rate_over_D's": 3.7}, "250 °C": {"prefactor_THz": 110.0, "log10_of_the_rate_per_second": {"r²SCAN": 0.8, "HSE06": 0.1, "DD-PBE0": -0.1, "HISS": -2.3, "HSE06, relaxed": 0.2}, "range_in_decades": 3.0, "H's_rate_over_D's": 2.1}, "400 °C": {"prefactor_THz": 74.0, "log10_of_the_rate_per_second": {"r²SCAN": 3.6, "HSE06": 3.0, "DD-PBE0": 2.9, "HISS": 1.2, "HSE06, relaxed": 3.1}, "range_in_decades": 2.4, "H's_rate_over_D's": 1.7}}}, {"hop": "H moves among the metals", "saddles_on_the_way": 1, "H_moves_Å": [3.7], "film's_change": {"furthest_move": "O by 1.78 Å", "move_over_0.5_Å": "1 O and 1 In", "bonds_broken": "2 In–O", "bonds_made": "3 In–O and 1 Ge–O"}, "saddle": {"its_unstable_mode_moves_most": "H", "hydrogen": [{"nearest_O_Å": 2.479, "its_metals": "In at 1.90 Å (6 O)", "Bader_charge_e": -0.42}], "atoms_within_3.5_Å_of_the_moving_H_xyz": "H 0.00 0.00 0.00; In 0.85 -1.52 -0.75; O -0.10 -2.10 1.32; O 0.09 2.40 -0.62; In -1.18 1.97 0.99; O 0.43 1.15 2.24; O -1.55 -1.73 -1.21; O 2.24 0.65 -1.24; In 0.54 1.24 -2.38; In 2.02 1.85 0.51; In 0.11 -0.83 2.91; O 0.42 -0.89 -2.89; O -1.53 0.95 -2.52; In -2.28 -2.15 0.71", "imaginary_wavenumber_cm⁻¹": 132}, "end": {"hydrogen_is": "H on metal", "hydrogen": [{"nearest_O_Å": 2.688, "its_metals": "In at 1.87 Å (5 O), In at 1.93 Å (5 O)", "Bader_charge_e": -0.43}]}, "end_over_the_start_eV": {"r²SCAN": 2.01, "HSE06": 2.18, "DD-PBE0": 2.19, "HISS": 2.43, "HSE06, relaxed": 2.17}, "barrier_eV": {"r²SCAN": 2.32, "HSE06": 2.41, "DD-PBE0": 2.42, "HISS": 2.65, "HSE06, relaxed": 2.37}, "barrier's_range_across_methods": {"eV": 0.33, "percent_of_their_mean": 13}, "zero-point_change_eV": -0.05, "rates": {"100 °C": {"prefactor_THz": 130.0, "log10_of_the_rate_per_second": {"r²SCAN": -17.2, "HSE06": -18.4, "DD-PBE0": -18.6, "HISS": -21.6, "HSE06, relaxed": -17.9}, "range_in_decades": 4.4, "H's_rate_over_D's": 1.2}, "250 °C": {"prefactor_THz": 110.0, "log10_of_the_rate_per_second": {"r²SCAN": -8.3, "HSE06": -9.2, "DD-PBE0": -9.3, "HISS": -11.5, "HSE06, relaxed": -8.8}, "range_in_decades": 3.2, "H's_rate_over_D's": 1.1}, "400 °C": {"prefactor_THz": 97.0, "log10_of_the_rate_per_second": {"r²SCAN": -3.4, "HSE06": -4.0, "DD-PBE0": -4.1, "HISS": -5.8, "HSE06, relaxed": -3.7}, "range_in_decades": 2.5, "H's_rate_over_D's": 1.1}}}]}], "note_on_the_runs": "A run of rough relaxations has up to four, with the time of all and the steps of the longest.", "run_times": ["rough r²SCAN relaxations of a search, in our DFT code, 9 runs (155 atoms): 363 to 1,471 s each on 4 vCPUs (AMD EPYC, Intel Xeon).", "rough r²SCAN bands, with their saddles and descents, in our DFT code, 20 runs (155 atoms): 290 to 5,529 s each on 4 vCPUs (AMD EPYC, Intel Xeon).", "r²SCAN saddle search and single point, in our DFT code, 4 runs (155 atoms): 270 to 445 s each on 8 vCPUs (AMD EPYC, Intel Xeon).", "single points in HSE06, DD-PBE0, HISS, with the search for lower states, in our DFT code, 6 runs (155 atoms): 37 to 45 s each on one H100.", "HSE06 saddle search and single point, in our DFT code, 3 runs (155 atoms): 38 to 79 s each on one H100.", "r²SCAN relaxation and single point, in our DFT code, 3 runs (155 atoms): 218 to 451 s each on 8 vCPUs (AMD EPYC, Intel Xeon).", "HSE06 relaxation and single point, in our DFT code, 3 runs (155 atoms): 22 to 37 s each on one H100.", "the whole cell's rough r²SCAN force constants, by finite differences, in our DFT code, 4 runs (155 atoms): 164 to 185 s each on one H100.", "single point with r²SCAN, then the RPA, in our DFT code, 2 runs (155 atoms): 92 to 96 s each on one H100."]}